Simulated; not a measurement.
{"series": "Thermal ALD on Ru(10-11) from Ru(EtCp)2", "what_changes": "the co-reactant", "about": "These values are gathered from the members' own records, and the series may have further members that aren't given here. A pair of members is compared in the methods that have both. The methods disagree on it if two put it in opposite orders, each by more than any stated margin, and it's otherwise too close to tell if one is within that margin. Signs are counted likewise. A percentage is null where the mean size is within the margin. Agreement between methods doesn't show that they're right.", "quantities": [{"quantity": "the lowest temperature at which the film grows, limited or not, in K", "methods_and_checks": ["Our own mean-field simulations of thermal ALD on one face of the film, every 25 °C from 50 to 650 °C, with rate constants from plane-wave DFT: rev-vdW-DF2's structures and vibrations, and each functional's single points. Doses are 10 Pa of the precursor for 2 s and 100 Pa of each co-reactant for 10 s. optB88-vdW is close kin to rev-vdW-DF2, and RPBE has no dispersion, which can give a molecule a false barrier to landing. The model has only the film's own surface and buries free carbon only where a quantity says so, so it can miss the decomposition that ends a real window. It assumes that by-products never return, so that an uphill cycle can run, that a dose of Si or B limits itself, and that just one layer of a compound film can react in a cycle, and mixes freely. It also assumes that H and a co-reactant's own species don't crowd the precursor's, though in DFT's layers they do. Many windows rest on that, so a note gives rev-vdW-DF2's value with shared crowding where it differs. Each cycle has its own list of steps, whose choice can change a carbon-bearing precursor's growth hundreds of times, and decide whether there is any. A full layer can jam, since a step's products need their whole size in it, which can give a false lack of growth. Growth can be very sensitive to those sizes: making one residue 7% smaller cut one cycle's a hundredfold, and giving fragments that differ only in H their own sizes, in place of one, moved some onsets by over 200 K, in several functionals alike. Growth counts as the film's where it's near its composition, the precursor doesn't go on depositing with its residues, and no one foreign solid stays favoured, with over one atom a nm² of its foreign elements on the face, through all the doses (in unlimited growth, the precursor's) of the last cycle, or of most of the last ones where they swing. One usually is after some dose, so a real film may be impure. Growth doesn't count as self-limited where a longer dose of the precursor, or of a co-reactant with Al or Zn, was found to raise the deposit steeply, to several layers. All four functionals put every checked deposition from a halide, a carbonyl or RuO4 too far uphill, by about half of its enthalpy's mean size, so a lack of growth, or etching, may be false even where they agree. This model missed our pass mark against published processes (70% of each outcome right, and temperatures within 50 K, better than guessing their median and 75% in order). So did an earlier version, whose cases guided its changes. It ran at its own doses, on flat faces, and is fitted to no case, but wasn't built blind to any. Growth counted, self-limited or not, at any temperature that the paper tried, unless one foreign solid stayed favoured. The figures are rev-vdW-DF2's. Its new cases are too few for a pass. Of 6 processes that grew the metal, it grew it in 3, but all of those are just old cases with one more dose. In 6 that grew an oxide or a nitride, it grew no metal, but nothing else either. For 7 precursors, its temperatures of decomposition were a mean 219 K from the published ones (42% of the absolute temperature; +162 K with its sign), or 120 K (23%; +40 K) if their carbon can become graphite, against 85 K for guessing their median. Many of the published ones are only upper bounds, and one is disputed. On the old cases, which are no test of the changes, it grew the metal in 19 of the 24 that did (RPBE in 4, and rev-vdW-DF2 in 2 if every adsorbate crowds every other), and wrongly in 3 of the 11 that didn't. It was off by 78 K (16%; +58 K) in 18 lowest reported temperatures of growth, against 47 K for guessing, and by 267 K (50%; +255 K) in 8 of decomposition, or 126 K (24%; +37 K) with graphite, against 86 K. Temperatures outside 50 to 650 °C count as those ends, and without graphite 9 of the 15 precursors didn't decompose below 650 °C. Most of the processes that grew the metal burn the ligands of Ru, Rh or Ir, and none confirms the model's growth from a chloride, or of a silicide or an aluminide. The model also missed our pass mark on published processes for Co, Cu, Ni, Pt, W and four nitrides, with no silicide or aluminide among them. They were listed beforehand, but the model was then changed after runs on closely related cycles, and a few weren't calculated. In rev-vdW-DF2 it grew the metal in 13 of 15 that did (7 if every adsorbate crowds every other, and 4 in RPBE), though two of those were only a Cu precursor's own decomposition. The count stayed at 13 until more of nitrogen's steps were added, which made it 14, but that came after these results had been seen, so the gain is no test. It grew the metal in just 2 of 12 more that had been set aside as poorer tests. It grew a conducting nitride in 2 of 10 that did, and only from 450 °C. Of 28 that gave an oxide, another nitride or nothing, it wrongly grew the conductor in 11 (4 with that crowding), and nothing in 14. With O₂ or O₃ as the only co-reactant, all 12 processes of Co, Cu, Ni and W really gave oxides, but it gave the metal in 7. It was off by a mean 122 K (23% of the absolute temperature; +89 K with its sign) in 11 lowest reported temperatures of growth, most of all on the nitrides, against 79 K for guessing their median. In 11 temperatures of decomposition, many only bounds and none on Cu or Ni, it was off by 264 K (51%; +264 K), or 135 K (26%; +84 K) with graphite, against 66 K. Those figures count as 650 °C the 2 that didn't grow below that, and the 7 that didn't decompose (1 with graphite)."], "members": [{"member": "CH3OH", "note": "None up to 923 K in rev-vdW-DF2, r²SCAN+rVV10, optB88-vdW and RPBE. The precursor's carbon has no sink in the model's main runs, so any that stays shuts the face, and limits the growth by assumption. A lack of deposition by the precursor alone, or a window's upper end, is therefore no sign that it's stable. In the other limit, if its carbon can also become graphite with no barrier, which may be too easy, the precursor alone first goes on depositing at 325 °C in rev-vdW-DF2. Only bare C atoms and chains become graphite, so any other fragments can jam the face, and delay that by over 100 K."}, {"member": "H2", "note": "None up to 923 K in rev-vdW-DF2, r²SCAN+rVV10, optB88-vdW and RPBE. The precursor's carbon has no sink in the model's main runs, so any that stays shuts the face, and limits the growth by assumption. A lack of deposition by the precursor alone, or a window's upper end, is therefore no sign that it's stable. In the other limit, if its carbon can also become graphite with no barrier, which may be too easy, the precursor alone first goes on depositing at 325 °C in rev-vdW-DF2. Only bare C atoms and chains become graphite, so any other fragments can jam the face, and delay that by over 100 K."}, {"member": "H2O", "note": "None up to 923 K in RPBE. With shared crowding, none. At 325 °C rev-vdW-DF2 favours solid C after Ru(EtCp)2, by 0.44 eV an atom; and RuO2 after H2O, by 0.05 eV an atom. The model keeps such atoms on top, for another dose to remove, so a real film may be less pure, or that solid. The precursor's carbon has no sink in the model's main runs, so any that stays shuts the face, and limits the growth by assumption. A lack of deposition by the precursor alone, or a window's upper end, is therefore no sign that it's stable. In the other limit, if its carbon can also become graphite with no barrier, which may be too easy, the precursor alone first goes on depositing at 325 °C in rev-vdW-DF2. Only bare C atoms and chains become graphite, so any other fragments can jam the face, and delay that by over 100 K. At 275 °C in rev-vdW-DF2 the cycles don't settle, but swing, and their mean is given. Such swings need the model's uniform layer, and may not be real.", "rev-vdW-DF2": 523.0, "r²SCAN+rVV10": 573.0, "optB88-vdW": 498.0}, {"member": "HCOOH", "note": "None up to 923 K in RPBE. With shared crowding, none. The cycles already deposit from 573 K in rev-vdW-DF2 (solid C), 623 K in r²SCAN+rVV10 (solid C) and 548 K in optB88-vdW (solid C), and only the favouring of that solid keeps this from counting. How much of it would form wasn't calculated. At 375 °C rev-vdW-DF2 favours solid C after Ru(EtCp)2, by 0.48 eV an atom. The model keeps such atoms on top, for another dose to remove, so a real film may be less pure, or that solid. The precursor's carbon has no sink in the model's main runs, so any that stays shuts the face, and limits the growth by assumption. A lack of deposition by the precursor alone, or a window's upper end, is therefore no sign that it's stable. In the other limit, if its carbon can also become graphite with no barrier, which may be too easy, the precursor alone first goes on depositing at 325 °C in rev-vdW-DF2. Only bare C atoms and chains become graphite, so any other fragments can jam the face, and delay that by over 100 K. At 300 to 325 °C in rev-vdW-DF2; 300 to 325 °C in optB88-vdW the cycles don't settle, but swing, and their mean is given. Such swings need the model's uniform layer, and may not be real.", "rev-vdW-DF2": 598.0, "r²SCAN+rVV10": 698.0, "optB88-vdW": 623.0}, {"member": "N2H4", "note": "None up to 923 K in RPBE. With shared crowding, 698 K. The cycles already deposit from 648 K in r²SCAN+rVV10 (solid C), and only the favouring of that solid keeps this from counting. How much of it would form wasn't calculated. At 375 °C rev-vdW-DF2 favours solid C after Ru(EtCp)2, by 0.46 eV an atom. The model keeps such atoms on top, for another dose to remove, so a real film may be less pure, or that solid. The precursor's carbon has no sink in the model's main runs, so any that stays shuts the face, and limits the growth by assumption. A lack of deposition by the precursor alone, or a window's upper end, is therefore no sign that it's stable. In the other limit, if its carbon can also become graphite with no barrier, which may be too easy, the precursor alone first goes on depositing at 325 °C in rev-vdW-DF2. Only bare C atoms and chains become graphite, so any other fragments can jam the face, and delay that by over 100 K.", "rev-vdW-DF2": 623.0, "r²SCAN+rVV10": 673.0, "optB88-vdW": 673.0}, {"member": "NH3", "note": "None up to 923 K in RPBE. The cycles already deposit from 623 K in rev-vdW-DF2 (solid C) and 648 K in r²SCAN+rVV10 (solid C), and only the favouring of that solid keeps this from counting. How much of it would form wasn't calculated. At 400 °C rev-vdW-DF2 favours solid C after Ru(EtCp)2, by 0.47 eV an atom. The model keeps such atoms on top, for another dose to remove, so a real film may be less pure, or that solid. The precursor's carbon has no sink in the model's main runs, so any that stays shuts the face, and limits the growth by assumption. A lack of deposition by the precursor alone, or a window's upper end, is therefore no sign that it's stable. In the other limit, if its carbon can also become graphite with no barrier, which may be too easy, the precursor alone first goes on depositing at 325 °C in rev-vdW-DF2. Only bare C atoms and chains become graphite, so any other fragments can jam the face, and delay that by over 100 K.", "rev-vdW-DF2": 673.0, "r²SCAN+rVV10": 698.0, "optB88-vdW": 823.0}, {"member": "O2", "note": "None up to 923 K in RPBE. With shared crowding, none. At 300 °C rev-vdW-DF2 favours solid C after Ru(EtCp)2, by 0.45 eV an atom; and RuO2 after O2, by 0.68 eV an atom. The model keeps such atoms on top, for another dose to remove, so a real film may be less pure, or that solid. The precursor's carbon has no sink in the model's main runs, so any that stays shuts the face, and limits the growth by assumption. A lack of deposition by the precursor alone, or a window's upper end, is therefore no sign that it's stable. In the other limit, if its carbon can also become graphite with no barrier, which may be too easy, the precursor alone first goes on depositing at 325 °C in rev-vdW-DF2. Only bare C atoms and chains become graphite, so any other fragments can jam the face, and delay that by over 100 K. RuO3 leaves as fast as its vapour pressure in the model allows at 625 to 650 °C in r²SCAN+rVV10. That rate is an upper bound, and the pressure can be several powers of ten off, so any etching, onset or end of growth there is unsure. Up to 400 °C the film is etched as RuO4 in only some functionals (325 to 400 °C in RPBE), so that may be their error. Near or below the simulated amounts of O*, DFT's layers rebuild the face or react, so their saturation is unsure, and a real face may go on reacting.", "rev-vdW-DF2": 473.0, "r²SCAN+rVV10": 498.0, "optB88-vdW": 473.0}, {"member": "O2 and then H2", "note": "None up to 923 K in RPBE. With shared crowding, 623 K. At 300 °C rev-vdW-DF2 favours solid C after Ru(EtCp)2, by 0.47 eV an atom; and RuO2 after O2, by 0.68 eV an atom. The model keeps such atoms on top, for another dose to remove, so a real film may be less pure, or that solid. The precursor's carbon has no sink in the model's main runs, so any that stays shuts the face, and limits the growth by assumption. A lack of deposition by the precursor alone, or a window's upper end, is therefore no sign that it's stable. In the other limit, if its carbon can also become graphite with no barrier, which may be too easy, the precursor alone first goes on depositing at 325 °C in rev-vdW-DF2. Only bare C atoms and chains become graphite, so any other fragments can jam the face, and delay that by over 100 K. RuO3 leaves as fast as its vapour pressure in the model allows at 625 to 650 °C in r²SCAN+rVV10. That rate is an upper bound, and the pressure can be several powers of ten off, so any etching, onset or end of growth there is unsure. Up to 400 °C the film is etched as RuO4 in only some functionals (325 to 400 °C in RPBE), so that may be their error. Near or below the simulated amounts of O*, DFT's layers rebuild the face or react, so their saturation is unsure, and a real face may go on reacting.", "rev-vdW-DF2": 448.0, "r²SCAN+rVV10": 473.0, "optB88-vdW": 473.0}, {"member": "O3", "note": "None up to 923 K in RPBE. With shared crowding, none. At 300 °C rev-vdW-DF2 favours solid C after Ru(EtCp)2, by 0.45 eV an atom; and RuO2 after O3, by 0.71 eV an atom. The model keeps such atoms on top, for another dose to remove, so a real film may be less pure, or that solid. The precursor's carbon has no sink in the model's main runs, so any that stays shuts the face, and limits the growth by assumption. A lack of deposition by the precursor alone, or a window's upper end, is therefore no sign that it's stable. In the other limit, if its carbon can also become graphite with no barrier, which may be too easy, the precursor alone first goes on depositing at 325 °C in rev-vdW-DF2. Only bare C atoms and chains become graphite, so any other fragments can jam the face, and delay that by over 100 K. RuO3 leaves as fast as its vapour pressure in the model allows at 650 °C in r²SCAN+rVV10. That rate is an upper bound, and the pressure can be several powers of ten off, so any etching, onset or end of growth there is unsure. Up to 400 °C the film is etched as RuO4 in only some functionals (325 to 400 °C in RPBE), so that may be their error. Near or below the simulated amounts of O*, DFT's layers rebuild the face or react, so their saturation is unsure, and a real face may go on reacting.", "rev-vdW-DF2": 473.0, "r²SCAN+rVV10": 498.0, "optB88-vdW": 473.0}, {"member": "O3 and then H2", "note": "None up to 923 K in RPBE. With shared crowding, 598 K. At 300 °C rev-vdW-DF2 favours solid C after Ru(EtCp)2, by 0.47 eV an atom; and RuO2 after O3, by 0.71 eV an atom. The model keeps such atoms on top, for another dose to remove, so a real film may be less pure, or that solid. The precursor's carbon has no sink in the model's main runs, so any that stays shuts the face, and limits the growth by assumption. A lack of deposition by the precursor alone, or a window's upper end, is therefore no sign that it's stable. In the other limit, if its carbon can also become graphite with no barrier, which may be too easy, the precursor alone first goes on depositing at 325 °C in rev-vdW-DF2. Only bare C atoms and chains become graphite, so any other fragments can jam the face, and delay that by over 100 K. RuO3 leaves as fast as its vapour pressure in the model allows at 650 °C in r²SCAN+rVV10. That rate is an upper bound, and the pressure can be several powers of ten off, so any etching, onset or end of growth there is unsure. Up to 400 °C the film is etched as RuO4 in only some functionals (325 to 400 °C in RPBE), so that may be their error. Near or below the simulated amounts of O*, DFT's layers rebuild the face or react, so their saturation is unsure, and a real face may go on reacting.", "rev-vdW-DF2": 448.0, "r²SCAN+rVV10": 473.0, "optB88-vdW": 473.0}], "agreement": {"margin": 25.0, "all methods": {"on_each_member's_sign": {"agree": 8, "disagree": 0}, "on_each_pair's_order": {"agree": 15, "disagree": 0, "too_close_to_tell": 13}}, "r²SCAN+rVV10 against rev-vdW-DF2": {"on_each_member's_sign": {"agree": 8, "disagree": 0}, "on_each_pair's_order": {"agree": 19, "disagree": 0, "too_close_to_tell": 9}, "mean_difference": 40.6, "mean_absolute_difference_as_percent_of_the_mean_size": 7.6, "mean_absolute_difference_in_changes_between_members_as_percent_of_their_mean_size": 25.2}, "optB88-vdW against rev-vdW-DF2": {"on_each_member's_sign": {"agree": 8, "disagree": 0}, "on_each_pair's_order": {"agree": 17, "disagree": 0, "too_close_to_tell": 11}, "mean_difference": 31.2, "mean_absolute_difference_as_percent_of_the_mean_size": 7.0, "mean_absolute_difference_in_changes_between_members_as_percent_of_their_mean_size": 53.9}}}, {"quantity": "the width of the film's window of self-limited growth up to 400 °C, in K (25 for each temperature in it)", "methods_and_checks": ["Our own mean-field simulations of thermal ALD on one face of the film, every 25 °C from 50 to 650 °C, with rate constants from plane-wave DFT: rev-vdW-DF2's structures and vibrations, and each functional's single points. Doses are 10 Pa of the precursor for 2 s and 100 Pa of each co-reactant for 10 s. optB88-vdW is close kin to rev-vdW-DF2, and RPBE has no dispersion, which can give a molecule a false barrier to landing. The model has only the film's own surface and buries free carbon only where a quantity says so, so it can miss the decomposition that ends a real window. It assumes that by-products never return, so that an uphill cycle can run, that a dose of Si or B limits itself, and that just one layer of a compound film can react in a cycle, and mixes freely. It also assumes that H and a co-reactant's own species don't crowd the precursor's, though in DFT's layers they do. Many windows rest on that, so a note gives rev-vdW-DF2's value with shared crowding where it differs. Each cycle has its own list of steps, whose choice can change a carbon-bearing precursor's growth hundreds of times, and decide whether there is any. A full layer can jam, since a step's products need their whole size in it, which can give a false lack of growth. Growth can be very sensitive to those sizes: making one residue 7% smaller cut one cycle's a hundredfold, and giving fragments that differ only in H their own sizes, in place of one, moved some onsets by over 200 K, in several functionals alike. Growth counts as the film's where it's near its composition, the precursor doesn't go on depositing with its residues, and no one foreign solid stays favoured, with over one atom a nm² of its foreign elements on the face, through all the doses (in unlimited growth, the precursor's) of the last cycle, or of most of the last ones where they swing. One usually is after some dose, so a real film may be impure. Growth doesn't count as self-limited where a longer dose of the precursor, or of a co-reactant with Al or Zn, was found to raise the deposit steeply, to several layers. All four functionals put every checked deposition from a halide, a carbonyl or RuO4 too far uphill, by about half of its enthalpy's mean size, so a lack of growth, or etching, may be false even where they agree. This model missed our pass mark against published processes (70% of each outcome right, and temperatures within 50 K, better than guessing their median and 75% in order). So did an earlier version, whose cases guided its changes. It ran at its own doses, on flat faces, and is fitted to no case, but wasn't built blind to any. Growth counted, self-limited or not, at any temperature that the paper tried, unless one foreign solid stayed favoured. The figures are rev-vdW-DF2's. Its new cases are too few for a pass. Of 6 processes that grew the metal, it grew it in 3, but all of those are just old cases with one more dose. In 6 that grew an oxide or a nitride, it grew no metal, but nothing else either. For 7 precursors, its temperatures of decomposition were a mean 219 K from the published ones (42% of the absolute temperature; +162 K with its sign), or 120 K (23%; +40 K) if their carbon can become graphite, against 85 K for guessing their median. Many of the published ones are only upper bounds, and one is disputed. On the old cases, which are no test of the changes, it grew the metal in 19 of the 24 that did (RPBE in 4, and rev-vdW-DF2 in 2 if every adsorbate crowds every other), and wrongly in 3 of the 11 that didn't. It was off by 78 K (16%; +58 K) in 18 lowest reported temperatures of growth, against 47 K for guessing, and by 267 K (50%; +255 K) in 8 of decomposition, or 126 K (24%; +37 K) with graphite, against 86 K. Temperatures outside 50 to 650 °C count as those ends, and without graphite 9 of the 15 precursors didn't decompose below 650 °C. Most of the processes that grew the metal burn the ligands of Ru, Rh or Ir, and none confirms the model's growth from a chloride, or of a silicide or an aluminide. The model also missed our pass mark on published processes for Co, Cu, Ni, Pt, W and four nitrides, with no silicide or aluminide among them. They were listed beforehand, but the model was then changed after runs on closely related cycles, and a few weren't calculated. In rev-vdW-DF2 it grew the metal in 13 of 15 that did (7 if every adsorbate crowds every other, and 4 in RPBE), though two of those were only a Cu precursor's own decomposition. The count stayed at 13 until more of nitrogen's steps were added, which made it 14, but that came after these results had been seen, so the gain is no test. It grew the metal in just 2 of 12 more that had been set aside as poorer tests. It grew a conducting nitride in 2 of 10 that did, and only from 450 °C. Of 28 that gave an oxide, another nitride or nothing, it wrongly grew the conductor in 11 (4 with that crowding), and nothing in 14. With O₂ or O₃ as the only co-reactant, all 12 processes of Co, Cu, Ni and W really gave oxides, but it gave the metal in 7. It was off by a mean 122 K (23% of the absolute temperature; +89 K with its sign) in 11 lowest reported temperatures of growth, most of all on the nitrides, against 79 K for guessing their median. In 11 temperatures of decomposition, many only bounds and none on Cu or Ni, it was off by 264 K (51%; +264 K), or 135 K (26%; +84 K) with graphite, against 66 K. Those figures count as 650 °C the 2 that didn't grow below that, and the 7 that didn't decompose (1 with graphite)."], "members": [{"member": "CH3OH", "note": "The precursor's carbon has no sink in the model's main runs, so any that stays shuts the face, and limits the growth by assumption. A lack of deposition by the precursor alone, or a window's upper end, is therefore no sign that it's stable. In the other limit, if its carbon can also become graphite with no barrier, which may be too easy, the precursor alone first goes on depositing at 325 °C in rev-vdW-DF2. Only bare C atoms and chains become graphite, so any other fragments can jam the face, and delay that by over 100 K.", "rev-vdW-DF2": 0.0, "r²SCAN+rVV10": 0.0, "optB88-vdW": 0.0, "RPBE": 0.0}, {"member": "H2", "note": "The precursor's carbon has no sink in the model's main runs, so any that stays shuts the face, and limits the growth by assumption. A lack of deposition by the precursor alone, or a window's upper end, is therefore no sign that it's stable. In the other limit, if its carbon can also become graphite with no barrier, which may be too easy, the precursor alone first goes on depositing at 325 °C in rev-vdW-DF2. Only bare C atoms and chains become graphite, so any other fragments can jam the face, and delay that by over 100 K.", "rev-vdW-DF2": 0.0, "r²SCAN+rVV10": 0.0, "optB88-vdW": 0.0, "RPBE": 0.0}, {"member": "H2O", "note": "With shared crowding, 0 K. The precursor's own deposition leaves 75 K of rev-vdW-DF2's window if its carbon can also become graphite with no barrier. At 325 °C rev-vdW-DF2 favours solid C after Ru(EtCp)2, by 0.44 eV an atom; and RuO2 after H2O, by 0.05 eV an atom. The model keeps such atoms on top, for another dose to remove, so a real film may be less pure, or that solid. The precursor's carbon has no sink in the model's main runs, so any that stays shuts the face, and limits the growth by assumption. A lack of deposition by the precursor alone, or a window's upper end, is therefore no sign that it's stable. In the other limit, if its carbon can also become graphite with no barrier, which may be too easy, the precursor alone first goes on depositing at 325 °C in rev-vdW-DF2. Only bare C atoms and chains become graphite, so any other fragments can jam the face, and delay that by over 100 K. At 275 °C in rev-vdW-DF2 the cycles don't settle, but swing, and their mean is given. Such swings need the model's uniform layer, and may not be real.", "rev-vdW-DF2": 175.0, "r²SCAN+rVV10": 125.0, "optB88-vdW": 200.0, "RPBE": 0.0}, {"member": "HCOOH", "note": "With shared crowding, 0 K. The precursor's own deposition leaves 0 K of rev-vdW-DF2's window if its carbon can also become graphite with no barrier. At 375 °C rev-vdW-DF2 favours solid C after Ru(EtCp)2, by 0.48 eV an atom. The model keeps such atoms on top, for another dose to remove, so a real film may be less pure, or that solid. The precursor's carbon has no sink in the model's main runs, so any that stays shuts the face, and limits the growth by assumption. A lack of deposition by the precursor alone, or a window's upper end, is therefore no sign that it's stable. In the other limit, if its carbon can also become graphite with no barrier, which may be too easy, the precursor alone first goes on depositing at 325 °C in rev-vdW-DF2. Only bare C atoms and chains become graphite, so any other fragments can jam the face, and delay that by over 100 K. At 300 to 325 °C in rev-vdW-DF2; 300 to 325 °C in optB88-vdW the cycles don't settle, but swing, and their mean is given. Such swings need the model's uniform layer, and may not be real.", "rev-vdW-DF2": 100.0, "r²SCAN+rVV10": 0.0, "optB88-vdW": 75.0, "RPBE": 0.0}, {"member": "N2H4", "note": "With shared crowding, 0 K. The precursor's own deposition leaves 0 K of rev-vdW-DF2's window if its carbon can also become graphite with no barrier. At 375 °C rev-vdW-DF2 favours solid C after Ru(EtCp)2, by 0.46 eV an atom. The model keeps such atoms on top, for another dose to remove, so a real film may be less pure, or that solid. The precursor's carbon has no sink in the model's main runs, so any that stays shuts the face, and limits the growth by assumption. A lack of deposition by the precursor alone, or a window's upper end, is therefore no sign that it's stable. In the other limit, if its carbon can also become graphite with no barrier, which may be too easy, the precursor alone first goes on depositing at 325 °C in rev-vdW-DF2. Only bare C atoms and chains become graphite, so any other fragments can jam the face, and delay that by over 100 K.", "rev-vdW-DF2": 75.0, "r²SCAN+rVV10": 25.0, "optB88-vdW": 25.0, "RPBE": 0.0}, {"member": "NH3", "note": "The precursor's own deposition leaves 0 K of rev-vdW-DF2's window if its carbon can also become graphite with no barrier. At 400 °C rev-vdW-DF2 favours solid C after Ru(EtCp)2, by 0.47 eV an atom. The model keeps such atoms on top, for another dose to remove, so a real film may be less pure, or that solid. The precursor's carbon has no sink in the model's main runs, so any that stays shuts the face, and limits the growth by assumption. A lack of deposition by the precursor alone, or a window's upper end, is therefore no sign that it's stable. In the other limit, if its carbon can also become graphite with no barrier, which may be too easy, the precursor alone first goes on depositing at 325 °C in rev-vdW-DF2. Only bare C atoms and chains become graphite, so any other fragments can jam the face, and delay that by over 100 K.", "rev-vdW-DF2": 25.0, "r²SCAN+rVV10": 0.0, "optB88-vdW": 0.0, "RPBE": 0.0}, {"member": "O2", "note": "With shared crowding, 0 K. The precursor's own deposition leaves 125 K of rev-vdW-DF2's window if its carbon can also become graphite with no barrier. At 300 °C rev-vdW-DF2 favours solid C after Ru(EtCp)2, by 0.45 eV an atom; and RuO2 after O2, by 0.68 eV an atom. The model keeps such atoms on top, for another dose to remove, so a real film may be less pure, or that solid. The precursor's carbon has no sink in the model's main runs, so any that stays shuts the face, and limits the growth by assumption. A lack of deposition by the precursor alone, or a window's upper end, is therefore no sign that it's stable. In the other limit, if its carbon can also become graphite with no barrier, which may be too easy, the precursor alone first goes on depositing at 325 °C in rev-vdW-DF2. Only bare C atoms and chains become graphite, so any other fragments can jam the face, and delay that by over 100 K. RuO3 leaves as fast as its vapour pressure in the model allows at 625 to 650 °C in r²SCAN+rVV10. That rate is an upper bound, and the pressure can be several powers of ten off, so any etching, onset or end of growth there is unsure. Up to 400 °C the film is etched as RuO4 in only some functionals (325 to 400 °C in RPBE), so that may be their error. Near or below the simulated amounts of O*, DFT's layers rebuild the face or react, so their saturation is unsure, and a real face may go on reacting.", "rev-vdW-DF2": 225.0, "r²SCAN+rVV10": 200.0, "optB88-vdW": 225.0, "RPBE": 0.0}, {"member": "O2 and then H2", "note": "With shared crowding, 75 K. The precursor's own deposition leaves 150 K of rev-vdW-DF2's window if its carbon can also become graphite with no barrier. At 300 °C rev-vdW-DF2 favours solid C after Ru(EtCp)2, by 0.47 eV an atom; and RuO2 after O2, by 0.68 eV an atom. The model keeps such atoms on top, for another dose to remove, so a real film may be less pure, or that solid. The precursor's carbon has no sink in the model's main runs, so any that stays shuts the face, and limits the growth by assumption. A lack of deposition by the precursor alone, or a window's upper end, is therefore no sign that it's stable. In the other limit, if its carbon can also become graphite with no barrier, which may be too easy, the precursor alone first goes on depositing at 325 °C in rev-vdW-DF2. Only bare C atoms and chains become graphite, so any other fragments can jam the face, and delay that by over 100 K. RuO3 leaves as fast as its vapour pressure in the model allows at 625 to 650 °C in r²SCAN+rVV10. That rate is an upper bound, and the pressure can be several powers of ten off, so any etching, onset or end of growth there is unsure. Up to 400 °C the film is etched as RuO4 in only some functionals (325 to 400 °C in RPBE), so that may be their error. Near or below the simulated amounts of O*, DFT's layers rebuild the face or react, so their saturation is unsure, and a real face may go on reacting.", "rev-vdW-DF2": 250.0, "r²SCAN+rVV10": 225.0, "optB88-vdW": 225.0, "RPBE": 0.0}, {"member": "O3", "note": "With shared crowding, 0 K. The precursor's own deposition leaves 125 K of rev-vdW-DF2's window if its carbon can also become graphite with no barrier. At 300 °C rev-vdW-DF2 favours solid C after Ru(EtCp)2, by 0.45 eV an atom; and RuO2 after O3, by 0.71 eV an atom. The model keeps such atoms on top, for another dose to remove, so a real film may be less pure, or that solid. The precursor's carbon has no sink in the model's main runs, so any that stays shuts the face, and limits the growth by assumption. A lack of deposition by the precursor alone, or a window's upper end, is therefore no sign that it's stable. In the other limit, if its carbon can also become graphite with no barrier, which may be too easy, the precursor alone first goes on depositing at 325 °C in rev-vdW-DF2. Only bare C atoms and chains become graphite, so any other fragments can jam the face, and delay that by over 100 K. RuO3 leaves as fast as its vapour pressure in the model allows at 650 °C in r²SCAN+rVV10. That rate is an upper bound, and the pressure can be several powers of ten off, so any etching, onset or end of growth there is unsure. Up to 400 °C the film is etched as RuO4 in only some functionals (325 to 400 °C in RPBE), so that may be their error. Near or below the simulated amounts of O*, DFT's layers rebuild the face or react, so their saturation is unsure, and a real face may go on reacting.", "rev-vdW-DF2": 225.0, "r²SCAN+rVV10": 200.0, "optB88-vdW": 225.0, "RPBE": 0.0}, {"member": "O3 and then H2", "note": "With shared crowding, 100 K. The precursor's own deposition leaves 150 K of rev-vdW-DF2's window if its carbon can also become graphite with no barrier. At 300 °C rev-vdW-DF2 favours solid C after Ru(EtCp)2, by 0.47 eV an atom; and RuO2 after O3, by 0.71 eV an atom. The model keeps such atoms on top, for another dose to remove, so a real film may be less pure, or that solid. The precursor's carbon has no sink in the model's main runs, so any that stays shuts the face, and limits the growth by assumption. A lack of deposition by the precursor alone, or a window's upper end, is therefore no sign that it's stable. In the other limit, if its carbon can also become graphite with no barrier, which may be too easy, the precursor alone first goes on depositing at 325 °C in rev-vdW-DF2. Only bare C atoms and chains become graphite, so any other fragments can jam the face, and delay that by over 100 K. RuO3 leaves as fast as its vapour pressure in the model allows at 650 °C in r²SCAN+rVV10. That rate is an upper bound, and the pressure can be several powers of ten off, so any etching, onset or end of growth there is unsure. Up to 400 °C the film is etched as RuO4 in only some functionals (325 to 400 °C in RPBE), so that may be their error. Near or below the simulated amounts of O*, DFT's layers rebuild the face or react, so their saturation is unsure, and a real face may go on reacting.", "rev-vdW-DF2": 250.0, "r²SCAN+rVV10": 225.0, "optB88-vdW": 225.0, "RPBE": 0.0}], "agreement": {"margin": 25.0, "all methods but RPBE": {"on_each_member's_sign": {"agree": 5, "disagree": 0, "too_close_to_tell": 5}, "on_each_pair's_order": {"agree": 25, "disagree": 0, "too_close_to_tell": 20}}, "all methods": {"on_each_member's_sign": {"agree": 0, "disagree": 0, "too_close_to_tell": 10}, "on_each_pair's_order": {"agree": 0, "disagree": 0, "too_close_to_tell": 45}}, "r²SCAN+rVV10 against rev-vdW-DF2": {"on_each_member's_sign": {"agree": 5, "disagree": 0, "too_close_to_tell": 5}, "on_each_pair's_order": {"agree": 29, "disagree": 0, "too_close_to_tell": 16}, "mean_difference": -32.5, "mean_absolute_difference_as_percent_of_the_mean_size": 24.5, "mean_absolute_difference_in_changes_between_members_as_percent_of_their_mean_size": 24.9}, "optB88-vdW against rev-vdW-DF2": {"on_each_member's_sign": {"agree": 6, "disagree": 0, "too_close_to_tell": 4}, "on_each_pair's_order": {"agree": 28, "disagree": 0, "too_close_to_tell": 17}, "mean_difference": -12.5, "mean_absolute_difference_as_percent_of_the_mean_size": 13.2, "mean_absolute_difference_in_changes_between_members_as_percent_of_their_mean_size": 19.5}, "RPBE against rev-vdW-DF2": {"on_each_member's_sign": {"agree": 0, "disagree": 0, "too_close_to_tell": 10}, "on_each_pair's_order": {"agree": 0, "disagree": 0, "too_close_to_tell": 45}, "mean_difference": -132.0, "mean_absolute_difference_as_percent_of_the_mean_size": 100.0, "mean_absolute_difference_in_changes_between_members_as_percent_of_their_mean_size": 100.0}}}]}